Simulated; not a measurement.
{"series": "Al clusters on bare θ-TaN(0001), ending in Ta", "what_changes": "the number of atoms", "about": "These values are gathered from the members' own records, and the series may have further members that aren't given here. A pair of members is compared in the methods that have both. The methods disagree on it if two put it in opposite orders, each by more than any stated margin, and it's otherwise too close to tell if one is within that margin. Signs are counted likewise. A percentage is null where the mean size is within the margin. Agreement between methods doesn't show that they're right.", "quantities": [{"quantity": "binding of the last atom, against a lone adatom, in eV", "methods_and_checks": ["Slab DFT in our DFT code, on the lowest flat and heaped clusters that a search with learned potentials and DFT found. Each semilocal method relaxed those, and any hybrid's or VASP's values are single points. A positive binding is a gain. One that breaks or much stretches a bond of the slab counts as reacted, and is used only where no other was found, or where most clusters react. A cluster is heaped if an atom sits on top of others, or stands over 1.2 Å above one and clearly further from the slab, so an upright one counts. Any other is called flat, and can be tilted, puckered or even three-dimensional. Either may be a saddle. This method missed our own marks against measurements. In r²SCAN+rVV10, dimers' binding on metals had a median error of 47% (0.09 eV; always guessing the measured median gives 34%), too strong in 6 of 14, with the right sign in 10 of 11 changes over 0.1 eV. Lone atoms' binding, nearly all on metals, had a median error of 26% (0.53 eV; always guessing the measured median gives 15%), too strong in 21 of 26, with the right sign in 48 of 62 changes over 0.1 eV. Whether the flat cluster of six is the lower gave the observed wetting in 50 of 59 pairs, and wrongly said 'wets' in 9 and 'does not wet' in 0, while guessing that metals alone are wetted gets 50. No nitride, silica or passivated face was among these. The search can miss a form's lowest cluster, and the slab, its mesh or a sheet's cell can be too small. A search of twice the effort from another seed, on 25 random pairs whose surface mostly stays intact, ended over 0.1 eV lower for 8 of 129 structures and as much higher for 1 (by at most 1.2 eV, or 11% of that one's binding against free atoms). It found 6 forms that the first hadn't, and missed 3. With a denser mesh (and a metal one layer thicker) or a wider sheet, the binding per atom of 12 clusters of four against free atoms moved by at most 0.09 eV (2%). Heaped less flat moved by at most 0.11 eV (10% of its mean size), but for one case whose new search missed the lowest heap, by 2.0 eV."], "members": [{"member": "2 atoms", "note": "Its own record lists doubts.", "PBEsol": 0.33, "RPBE": 0.26}, {"member": "3 atoms", "note": "Its own record lists doubts.", "PBEsol": 0.88, "r²SCAN+rVV10": 0.8, "RPBE": 0.74}, {"member": "4 atoms", "note": "Its own record lists doubts.", "PBEsol": 0.42, "RPBE": 0.33}, {"member": "5 atoms", "note": "Its own record lists doubts.", "PBEsol": 1.09, "r²SCAN+rVV10": 0.97, "RPBE": 0.96}, {"member": "6 atoms", "note": "Its own record lists doubts.", "PBEsol": 1.11, "r²SCAN+rVV10": 1.07, "RPBE": 0.98}]}, {"quantity": "energy per atom over the bulk metal, in eV", "methods_and_checks": ["Slab DFT in our DFT code, on the lowest flat and heaped clusters that a search with learned potentials and DFT found. Each semilocal method relaxed those, and any hybrid's or VASP's values are single points. A positive binding is a gain. One that breaks or much stretches a bond of the slab counts as reacted, and is used only where no other was found, or where most clusters react. A cluster is heaped if an atom sits on top of others, or stands over 1.2 Å above one and clearly further from the slab, so an upright one counts. Any other is called flat, and can be tilted, puckered or even three-dimensional. Either may be a saddle. This method missed our own marks against measurements. In r²SCAN+rVV10, dimers' binding on metals had a median error of 47% (0.09 eV; always guessing the measured median gives 34%), too strong in 6 of 14, with the right sign in 10 of 11 changes over 0.1 eV. Lone atoms' binding, nearly all on metals, had a median error of 26% (0.53 eV; always guessing the measured median gives 15%), too strong in 21 of 26, with the right sign in 48 of 62 changes over 0.1 eV. Whether the flat cluster of six is the lower gave the observed wetting in 50 of 59 pairs, and wrongly said 'wets' in 9 and 'does not wet' in 0, while guessing that metals alone are wetted gets 50. No nitride, silica or passivated face was among these. The search can miss a form's lowest cluster, and the slab, its mesh or a sheet's cell can be too small. A search of twice the effort from another seed, on 25 random pairs whose surface mostly stays intact, ended over 0.1 eV lower for 8 of 129 structures and as much higher for 1 (by at most 1.2 eV, or 11% of that one's binding against free atoms). It found 6 forms that the first hadn't, and missed 3. With a denser mesh (and a metal one layer thicker) or a wider sheet, the binding per atom of 12 clusters of four against free atoms moved by at most 0.09 eV (2%). Heaped less flat moved by at most 0.11 eV (10% of its mean size), but for one case whose new search missed the lowest heap, by 2.0 eV."], "members": [{"member": "2 atoms", "note": "Its own record lists doubts.", "PBEsol": -0.43, "r²SCAN+rVV10": -0.51, "RPBE": -0.43}, {"member": "3 atoms", "note": "Its own record lists doubts.", "PBEsol": -0.67, "r²SCAN+rVV10": -0.75, "RPBE": -0.63}, {"member": "4 atoms", "note": "Its own record lists doubts.", "PBEsol": -0.68, "r²SCAN+rVV10": -0.76, "RPBE": -0.63}, {"member": "5 atoms", "note": "Its own record lists doubts.", "PBEsol": -0.81, "r²SCAN+rVV10": -0.89, "RPBE": -0.76}, {"member": "6 atoms", "note": "Its own record lists doubts.", "PBEsol": -0.91, "r²SCAN+rVV10": -0.99, "RPBE": -0.84}], "agreement": {"margin": 0.04, "all methods": {"on_each_member's_sign": {"agree": 5, "disagree": 0}, "on_each_pair's_order": {"agree": 9, "disagree": 0, "too_close_to_tell": 1}}, "r²SCAN+rVV10 against PBEsol": {"on_each_member's_sign": {"agree": 5, "disagree": 0}, "on_each_pair's_order": {"agree": 9, "disagree": 0, "too_close_to_tell": 1}, "mean_difference": -0.08, "mean_absolute_difference_as_percent_of_the_mean_size": 11.4, "mean_absolute_difference_in_changes_between_members_as_percent_of_their_mean_size": 0.0}, "RPBE against PBEsol": {"on_each_member's_sign": {"agree": 5, "disagree": 0}, "on_each_pair's_order": {"agree": 9, "disagree": 0, "too_close_to_tell": 1}, "mean_difference": 0.042, "mean_absolute_difference_as_percent_of_the_mean_size": 6.0, "mean_absolute_difference_in_changes_between_members_as_percent_of_their_mean_size": 13.6}}}, {"quantity": "heaped less flat, for the whole cluster (positive if flat is lower), in eV", "methods_and_checks": ["Slab DFT in our DFT code, on the lowest flat and heaped clusters that a search with learned potentials and DFT found. Each semilocal method relaxed those, and any hybrid's or VASP's values are single points. A positive binding is a gain. One that breaks or much stretches a bond of the slab counts as reacted, and is used only where no other was found, or where most clusters react. A cluster is heaped if an atom sits on top of others, or stands over 1.2 Å above one and clearly further from the slab, so an upright one counts. Any other is called flat, and can be tilted, puckered or even three-dimensional. Either may be a saddle. This method missed our own marks against measurements. In r²SCAN+rVV10, dimers' binding on metals had a median error of 47% (0.09 eV; always guessing the measured median gives 34%), too strong in 6 of 14, with the right sign in 10 of 11 changes over 0.1 eV. Lone atoms' binding, nearly all on metals, had a median error of 26% (0.53 eV; always guessing the measured median gives 15%), too strong in 21 of 26, with the right sign in 48 of 62 changes over 0.1 eV. Whether the flat cluster of six is the lower gave the observed wetting in 50 of 59 pairs, and wrongly said 'wets' in 9 and 'does not wet' in 0, while guessing that metals alone are wetted gets 50. No nitride, silica or passivated face was among these. The search can miss a form's lowest cluster, and the slab, its mesh or a sheet's cell can be too small. A search of twice the effort from another seed, on 25 random pairs whose surface mostly stays intact, ended over 0.1 eV lower for 8 of 129 structures and as much higher for 1 (by at most 1.2 eV, or 11% of that one's binding against free atoms). It found 6 forms that the first hadn't, and missed 3. With a denser mesh (and a metal one layer thicker) or a wider sheet, the binding per atom of 12 clusters of four against free atoms moved by at most 0.09 eV (2%). Heaped less flat moved by at most 0.11 eV (10% of its mean size), but for one case whose new search missed the lowest heap, by 2.0 eV."], "members": [{"member": "3 atoms", "note": "Its own record lists doubts.", "PBEsol": 2.56, "r²SCAN+rVV10": 2.59, "RPBE": 2.12}, {"member": "4 atoms", "note": "Its own record lists doubts.", "PBEsol": 1.65, "r²SCAN+rVV10": 1.6, "RPBE": 1.31}, {"member": "6 atoms", "note": "Its own record lists doubts.", "PBEsol": 1.78, "r²SCAN+rVV10": 1.65, "RPBE": 1.61}], "agreement": {"margin": 0.05, "all methods": {"on_each_member's_sign": {"agree": 3, "disagree": 0}, "on_each_pair's_order": {"agree": 2, "disagree": 0, "too_close_to_tell": 1}}, "r²SCAN+rVV10 against PBEsol": {"on_each_member's_sign": {"agree": 3, "disagree": 0}, "on_each_pair's_order": {"agree": 2, "disagree": 0, "too_close_to_tell": 1}, "mean_difference": -0.05, "mean_absolute_difference_as_percent_of_the_mean_size": 3.5, "mean_absolute_difference_in_changes_between_members_as_percent_of_their_mean_size": 17.6}, "RPBE against PBEsol": {"on_each_member's_sign": {"agree": 3, "disagree": 0}, "on_each_pair's_order": {"agree": 3, "disagree": 0}, "mean_difference": -0.317, "mean_absolute_difference_as_percent_of_the_mean_size": 15.9, "mean_absolute_difference_in_changes_between_members_as_percent_of_their_mean_size": 29.7}}}]}